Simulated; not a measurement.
{"material": "amorphous Si₁₄Ge₅Te₅₉.₁Se₂₁.₉", "family": "chalcogenide glasses", "design": {"Ge": 5, "As": 0, "Sb": 0, "Si": 14, "Ga": 0, "chalcogens": {"Te": 73, "Se": 27}}, "nominal_atomic_percent": {"Si": 14, "Ge": 5, "Te": 59.13, "Se": 21.87}, "method": "One small cell of this glass, which a learned potential quenched from the melt. r²SCAN-D3 in the DFT code relaxed the atoms without spin, in a cell whose volume the potential had set, and HSE06 was run on the result. A gap lies between a cell's highest filled and lowest empty levels at Γ. The gap without tail states leaves about four orbitals per hundred atoms out of each band. The formation energy is from the elements' crystals, with no correction. The quench is many orders of magnitude faster than any real melt's, and the glass has no hydrogen or pores, so a deposited film may be denser or lighter. This composition may crystallise or unmix when it is really melted. In tests r²SCAN-D3 lowered the potential's resting cells by 20 to 75 meV/atom, so the potential's structures are approximate.", "check_against_measurements": "None of these values has been checked against measurements.", "atoms_in_the_cell": {"Ge": 4, "Se": 18, "Si": 11, "Te": 48}, "shows_crystalline_order": false, "formation_energy_ev_per_atom": -0.029, "r2scan_gap_ev": 0.753, "r2scan_gap_without_tail_states_ev": 1.17, "hse06_gap_ev": 1.128, "hse06_gap_without_tail_states_ev": 1.598, "relaxation": {"converged": true, "steps": 30, "energy_change_ev": -2.742, "largest_force_left_ev_per_angstrom": 0.056}, "structure_from_the_learned_potential": {"cubic_cell_side_angstrom": 14.264, "positions_angstrom": {"Ge": [[7.53, 13.001, 13.077], [4.542, 0.717, 12.494], [8.487, 12.97, 9.187], [11.88, 0.51, 10.115]], "Se": [[7.701, 12.362, 6.998], [13.13, 8.402, 9.497], [0.407, 4.895, 8.981], [14.227, 8.424, 4.748], [1.608, 8.138, 1.428], [13.534, 5.355, 2.691], [8.689, 11.469, 0.252], [2.32, 1.015, 13.348], [0.898, 1.972, 2.186], [10.884, 11.837, 13.586], [10.423, 7.608, 6.502], [11.823, 5.225, 13.776], [4.968, 0.492, 5.72], [2.482, 4.734, 0.162], [4.564, 2.588, 1.974], [5.51, 13.624, 14.199], [10.461, 8.623, 12.168], [11.085, 5.619, 9.909]], "Si": [[8.488, 14.097, 5.726], [10.931, 14.096, 13.923], [13.476, 10.035, 3.268], [10.165, 6.729, 13.424], [13.269, 6.222, 10.199], [3.925, 4.795, 1.944], [2.613, 2.527, 0.774], [10.954, 7.889, 10.054], [0.833, 6.947, 3.197], [8.62, 7.413, 5.13], [0.743, 3.823, 3.537]], "Te": [[7.758, 1.18, 9.556], [1.185, 10.469, 8.02], [4.816, 10.094, 0.19], [14.073, 0.636, 8.68], [2.865, 12.301, 6.769], [6.552, 6.594, 6.374], [13.813, 12.324, 12.214], [14.0, 6.099, 12.598], [2.393, 8.113, 7.219], [5.189, 8.97, 5.111], [5.275, 7.545, 13.593], [4.675, 14.067, 9.951], [2.504, 7.173, 11.233], [10.821, 2.674, 2.18], [0.388, 12.272, 3.374], [14.229, 2.713, 5.65], [7.616, 4.849, 8.442], [10.973, 0.274, 5.867], [11.557, 11.738, 6.096], [2.74, 5.43, 4.18], [10.248, 2.379, 9.343], [8.455, 5.039, 12.68], [4.305, 8.01, 9.236], [3.876, 2.083, 8.517], [10.975, 12.375, 9.663], [13.56, 9.132, 0.926], [3.515, 3.873, 10.604], [2.802, 11.152, 4.246], [9.51, 7.967, 1.269], [7.717, 9.606, 4.189], [12.783, 0.958, 12.597], [9.388, 8.988, 8.407], [1.367, 13.321, 10.338], [8.82, 1.028, 13.262], [13.293, 5.004, 6.804], [7.112, 1.972, 5.867], [11.636, 0.061, 2.095], [3.643, 11.14, 12.145], [5.598, 3.08, 12.24], [7.105, 11.563, 10.907], [5.883, 6.337, 1.749], [10.185, 3.145, 4.816], [11.029, 10.595, 3.657], [5.411, 13.362, 3.601], [8.149, 13.51, 3.266], [1.331, 9.672, 11.995], [7.124, 6.436, 10.653], [9.513, 5.954, 3.249]]}}, "structure_relaxed_by_dft": {"cubic_cell_side_angstrom": 14.264, "positions_angstrom": {"Ge": [[7.526, 12.986, 13.084], [4.653, 1.034, 12.504], [8.415, 13.198, 9.239], [12.012, 0.231, 10.297]], "Se": [[7.5, 12.732, 7.085], [13.186, 8.421, 9.204], [0.54, 4.953, 8.683], [14.128, 8.355, 4.762], [1.386, 7.969, 1.358], [13.561, 5.123, 2.869], [8.419, 11.438, 0.395], [2.472, 0.949, 13.58], [1.197, 1.809, 2.397], [10.647, 11.604, 13.842], [10.483, 7.669, 6.306], [11.834, 5.181, 13.544], [5.134, 1.647, 5.947], [2.417, 4.677, 0.254], [4.775, 2.753, 2.063], [5.474, 13.661, 14.048], [10.663, 8.632, 11.961], [11.203, 5.604, 9.696]], "Si": [[8.502, 0.043, 5.744], [10.864, 13.855, 14.219], [13.36, 9.91, 3.204], [10.192, 6.749, 13.173], [13.406, 6.22, 9.89], [4.087, 4.911, 1.774], [2.802, 2.507, 0.919], [11.052, 7.869, 9.82], [0.735, 6.866, 3.226], [8.679, 7.337, 4.949], [0.845, 3.661, 3.677]], "Te": [[7.927, 1.436, 9.753], [1.151, 10.898, 7.574], [4.812, 10.274, 1.4], [0.022, 0.268, 9.041], [3.142, 12.431, 6.379], [6.605, 6.415, 6.15], [13.925, 11.723, 12.269], [13.959, 6.084, 12.372], [2.26, 8.458, 7.075], [5.171, 9.011, 3.89], [5.027, 8.089, 13.907], [4.626, 0.046, 9.953], [2.488, 7.13, 11.15], [11.07, 2.62, 2.345], [0.298, 12.116, 3.011], [0.272, 2.393, 5.759], [7.356, 4.964, 8.351], [11.04, 0.021, 5.948], [11.237, 11.542, 6.259], [2.771, 5.422, 4.093], [10.566, 2.197, 9.391], [8.53, 5.13, 12.178], [4.011, 8.204, 9.16], [3.754, 2.336, 8.606], [10.809, 12.25, 9.714], [13.14, 8.546, 1.072], [3.01, 3.752, 10.861], [2.765, 11.27, 3.852], [9.39, 7.965, 1.001], [7.88, 9.565, 4.087], [12.889, 0.319, 12.858], [9.308, 8.819, 8.308], [1.682, 13.05, 10.907], [9.021, 0.83, 13.07], [12.89, 4.244, 6.867], [7.629, 2.476, 5.704], [11.288, 14.111, 2.435], [3.678, 11.037, 12.526], [5.407, 3.526, 12.172], [6.927, 11.753, 10.833], [6.143, 6.246, 1.324], [10.533, 3.326, 4.976], [11.002, 10.642, 3.632], [5.043, 13.979, 4.186], [7.702, 13.624, 3.433], [1.489, 9.442, 12.545], [6.813, 6.616, 10.643], [9.791, 5.996, 3.061]]}}, "run_times": ["a learned potential's quench at 0.5 K/ps in LAMMPS, 4 melts to a run, 4 runs (399 to 401 atoms): 4,112 to 4,674 s each on 4 vCPUs (AMD EPYC).", "a learned potential's quench of 6 small cells in LAMMPS (79 atoms): 155 s on 4 vCPUs (AMD EPYC).", "r²SCAN-D3 relaxation, 6 runs (78 to 81 atoms): 165 to 406 s each on 16 vCPUs (AMD EPYC, Intel Xeon).", "r²SCAN-D3 single point, 6 runs (78 to 81 atoms): 8 to 37 s each on 16 vCPUs (AMD EPYC, Intel Xeon).", "HSE06 single point, 6 runs (78 to 81 atoms): 26 to 61 s each on 16 vCPUs (AMD EPYC, Intel Xeon)."]}